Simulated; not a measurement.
{"series": "Pairs of an interstitial H with a defect on a site of O in polar orthorhombic HfO2, at the charge -1", "what_changes": "the partner", "about": "These values are gathered from the members' own records, and the series may have further members that aren't given here. A pair of members is compared in the methods that have both. The methods disagree on it if two put it in opposite orders, each by more than any stated margin, and it's otherwise too close to tell if one is within that margin. Signs are counted likewise. A percentage is null where the mean size is within the margin. Agreement between methods doesn't show that they're right.", "quantities": [{"quantity": "the relaxation volume with the Fermi level tied to the valence band's edge, in Å³", "methods_and_checks": ["Plane-wave PAW DFT, from supercells' stresses, with each method on its own lattice. Against measurements, and as a share of their mean size, HSE06 missed the volumes of 12 dopants in Si, Ge, GaAs and diamond by 20% on average, the pressure shifts of 16 levels in Si, Ge, GaAs and InP by 19%, and the traceless dipoles of 6 defects in Si and diamond by 26%, with every clear sign right. Most of those levels' shifts are largely the band's own. No other host was checked, and so no oxide or nitride."], "members": [{"member": "C on a site of O", "HSE06": 7.2, "DD-r²SCAN": 7.4, "r²SCAN": 7.3}, {"member": "a vacancy of O", "HSE06": 1.0, "DD-r²SCAN": 1.2, "r²SCAN": 1.1}], "agreement": {"margin": 0.7, "all methods": {"on_each_member's_sign": {"agree": 2, "disagree": 0}, "on_each_pair's_order": {"agree": 1, "disagree": 0}}, "DD-r²SCAN against HSE06": {"on_each_member's_sign": {"agree": 2, "disagree": 0}, "on_each_pair's_order": {"agree": 1, "disagree": 0}, "mean_difference": 0.2, "mean_absolute_difference_as_percent_of_the_mean_size": 4.9, "mean_absolute_difference_in_changes_between_members_as_percent_of_their_mean_size": 0.0}, "r²SCAN against HSE06": {"on_each_member's_sign": {"agree": 2, "disagree": 0}, "on_each_pair's_order": {"agree": 1, "disagree": 0}, "mean_difference": 0.1, "mean_absolute_difference_as_percent_of_the_mean_size": 2.4, "mean_absolute_difference_in_changes_between_members_as_percent_of_their_mean_size": 0.0}}}]}